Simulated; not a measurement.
{"material": "I4/mcm V₅Si₃(110) on Pnma GeS(100)", "family": "metals on semiconductors and insulators", "design": {"substrate": "GeS", "film": "V5Si3", "fit": 1}, "method": "One abrupt interface between two stoichiometric slabs in vacuum, at 0 K, with the film strained to the substrate. Indices are on the axes of each space group's standard setting. Each crystal was relaxed beforehand in r²SCAN+rVV10 in VASP. The learned potential PET-MAD ranked its faces and endings, and with D3 chose the arrangement, and but for magnetic metals and some other magnets set the film's thinning and inner displacements and each slab's far face, which DFT holds as they are. r²SCAN+rVV10 in our DFT code (PAW, 480 eV, dipole correction) relaxed up to 6 Å on each side of the interface, and the same atoms of each slab alone, for up to three pairs of endings. The values are those of the pair with the highest work of separation less the cost of its two cuts, which is the potential's less what the bare slabs gain in DFT. Band edges are those of the unstrained bulk crystals in HSE06, plus any spin–orbit shift from r²SCAN in VASP, lined up by the atoms' potentials in each slab's middle, and followed to the interface along any field there.", "check_against_measurements": {"summary": "The barriers were compared with published measurements on 249 pairs, whatever face was measured and with a pair's two barriers related by its measured gap, and were 0.45 eV off for electrons and 0.53 for holes (root mean square), with the largest misses on wide gaps. Their differences between two substrates under one metal beat predicting none, though for electrons only narrowly without the gaps of over 5 eV, but those between two metals on one substrate didn't: they were 0.44 eV off against 0.38, though 70% of those measured at 0.2 eV or more had the right sign. The works were compared with those of 62 pairs, mostly from liquid drops on ceramics or glass and then raised by 28% (the median by which the solid metals' calculated surface energies exceed their liquids' measured surface tensions), and were 0.76 J/m² too high on average, most of all on nitrides, SiC and diamond, and their differences were worse than predicting none (1.04 against 0.54 J/m²). The dipole is unchecked. Where two metals' barriers were calculated to differ by 0.65 eV or more, the measured difference was typically a third of that, so a ranking of metals is the calculation's, and may not hold in real contacts. The 25 electron barriers that were calculated at 0.6 eV or less, with 1.5 eV or more for holes, were 0.5 eV too low on average. About a fifth of the library was added after this comparison: most of its magnets, ordered alloys and semimetals, every crystal of over 24 atoms, and those with Pr, Nd or a noble gas. Eleven electron barriers with those metals, seven of them Cr's, were then 0.77 eV off, or 0.43 without Cr on BN, which was 2.2 eV too low. Three more were stopped unfinished.", "properties": {"electron barrier": {"bar": "missed, with an error in a change of substrate of 0.63 eV, against a bar of 0.40 and 1.31 for predicting no change", "least_change_taken_as_resolved": "0.65 eV"}, "hole barrier": {"bar": "missed, with an error in a change of substrate of 0.80 eV, against a bar of 0.40 and 1.71 for predicting no change", "least_change_taken_as_resolved": "0.8 eV"}}, "failed": {"a barrier's change between two metals on one substrate": "an error of 0.44 eV, against a bar of 0.40 and 0.38 for predicting no change", "work of separation": "an error in a change of 1.04 J/m², against a bar of 0.45 and 0.54 for predicting no change"}}, "known_limit": "Against measurements of liquid metals on crystals with a gap, this method's works of separation did worse than predicting no change. They are those of ideal, clean faces, and can be many times the measured ones, above all on diamond, SiC and nitrides.", "warnings": ["Nothing tests how far the two crystals would react in time, or whether this interface could be grown. Other faces, endings or oxygen contents can give very different values."], "caution": "Some of these results are doubtful; see the notes after them.", "substrate": {"formula": "GeS", "space_group": "Pnma", "lattice_lengths_A": [10.519, 3.602, 4.409], "face": "(100)", "cells_in_the_ending": 1, "outer_planes_before_relaxing": "GeS, GeS at 2.5 Å", "on_the_relaxed_bare_face": "each element's outermost atom lies at a depth of 0.0 Å for Ge and 0.3 Å for S", "hse06_gap_eV": 1.69, "r2scan_rvv10_gap_without_spin_orbit_coupling_eV": 1.3, "spin_orbit_coupling_included": true, "bare_ionisation_energy_eV": 5.16, "bare_electron_affinity_eV": 3.47}, "film": {"formula": "V5Si3", "space_group": "I4/mcm", "lattice_lengths_A": [9.34, 9.34, 4.69], "face": "(110)", "cells_in_the_ending": 1, "outer_planes_before_relaxing": "V₂Si, V₂ at 1.0 Å, V₂Si₂ at 2.3 Å", "on_the_relaxed_bare_face": "each element's outermost atom lies at a depth of 0.0 Å for Si and 0.1 Å for V", "note": "The lattice lengths are the unstrained crystal's, and the bare levels the strained film's.", "bare_work_function_eV": 4.03}, "fit": "2 cells of V₅Si₃(110) on 4 of GeS(100), with [1-11] along [010], in 63.5 Å² and 144 atoms; the film is strained by +3.9% and −1.3% in the plane and −0.5% along its normal", "values": {"electron_barrier_eV": 0.93, "hole_barrier_eV": 0.76, "work_of_separation_J_per_m2": 2.35, "shortest_distance_across_A": 2.33, "interface_dipole_eV": -0.37}, "standard_errors": {}, "definitions": {"electron_barrier_eV": "The substrate's conduction edge less the Fermi level.", "hole_barrier_eV": "The Fermi level less the substrate's valence edge.", "work_of_separation_J_per_m2": "The energy to part the interface into two relaxed slabs, with the film still strained.", "shortest_distance_across_A": "The shortest distance between an atom of the substrate and one of the film.", "interface_dipole_eV": "How far joining raises the film's levels against the substrate's, from where a common vacuum level puts them."}, "search": ["the learned potential PET-MAD, with D3's dispersion, relaxed 30 placings of 3 pairs of endings, and has a work of separation of 2.56 J/m² for this one", "GeS ends, before relaxing and in one cell of its face, in GeS, GeS at 2.5 Å", "V₅Si₃ ends, before relaxing and in one cell of its face, in V₂Si, V₂ at 1.0 Å, V₂Si₂ at 2.3 Å"], "other_endings": ["in the same DFT with V₅Si₃ ending in Si, V₂Si at 1.0 Å, V₂ at 2.0 Å (the cut goes through a plane of Si₂, and leaves it partly filled, with Si), which ranks 0.88 J/m² behind: electron barrier 0.91 eV, hole barrier 0.78 eV, dipole +0.40 eV and work of separation 1.53 J/m², with a bare work function of 4.78 eV for V₅Si₃ and Si–S nearest across (its joined cell's furthest atom, of Ge, moved 1.58 Å; less sure, for a rearranged joined cell and the start of a reaction or of mixing)"], "bonding": "shortest distance across 2.33 Å (V–S, the film's atom first); contacts within 1.17 times their covalent radii and 0.7 Å of both atoms' shortest: V–S 12.6 per nm² at 2.33–2.55 Å, V–Ge 14.2 per nm² at 2.43–2.91 Å, Si–S 1.6 per nm² at 2.47 Å, Si–Ge 1.6 per nm² at 2.62 Å", "structure": {"cell_A": [[-7.204, 0.0, 0.0], [-3.602, -8.819, 0.0], [0.0, 0.0, 51.2]], "symbols": "Ge S S Ge Ge S S Ge Ge S S Ge Ge S S Ge Ge S S Ge Ge S S Ge Ge S S Ge Ge S S Ge Ge S S Ge Ge S S Ge Ge S S Ge Ge S S Ge Ge S S Ge Ge S S Ge Ge S S Ge Ge S S Ge Ge S S Ge Ge S S Ge Ge S S Ge Ge S S Ge Si Si V V Si V V V V Si Si V V Si V V Si Si V V Si V V V V Si Si V V Si V V Si Si V V Si V V V V Si Si V V Si V V Si Si V V Si V V V V Si Si V V Si V V", "substrate_atoms": 80, "positions_from_the_learned_potential_A": [[-4.5, -1.76, 6.66], [-6.3, -0.16, 6.97], [-4.5, -2.35, 9.0], [-6.3, -3.95, 9.3], [-4.5, -0.58, 12.02], [-6.3, -2.17, 12.32], [-4.5, -4.38, 14.39], [-6.3, -2.78, 14.68], [-4.5, -1.63, 17.28], [-6.3, -0.03, 17.58], [-4.5, -2.24, 19.65], [-6.3, -3.83, 19.94], [-4.5, -0.58, 22.54], [-6.3, -2.17, 22.84], [-4.5, -4.38, 24.91], [-6.3, -2.78, 25.2], [-4.4, -1.47, 27.75], [-9.85, -8.81, 28.06], [-4.57, -2.23, 30.28], [-6.32, -3.87, 30.32], [-0.9, -1.76, 6.66], [-2.7, -0.16, 6.97], [-8.1, -2.35, 9.0], [-2.7, -3.95, 9.3], [-0.9, -0.58, 12.02], [-2.7, -2.17, 12.32], [-8.1, -4.38, 14.39], [-2.7, -2.78, 14.68], [-0.9, -1.63, 17.28], [-2.7, -0.03, 17.58], [-8.1, -2.24, 19.65], [-2.7, -3.83, 19.94], [-0.9, -0.58, 22.54], [-2.7, -2.17, 22.84], [-8.1, -4.38, 24.91], [-2.7, -2.78, 25.2], [-0.93, -1.44, 27.67], [-6.29, -8.79, 28.24], [-7.89, -2.01, 30.1], [-2.53, -2.88, 31.26], [-4.5, -6.17, 6.66], [-6.3, -4.57, 6.97], [-4.5, -6.76, 9.0], [-6.3, -8.36, 9.3], [-4.5, -4.99, 12.02], [-6.3, -6.58, 12.32], [-4.5, -8.79, 14.39], [-6.3, -7.19, 14.68], [-4.5, -6.03, 17.28], [-6.3, -4.44, 17.58], [-4.5, -6.64, 19.65], [-6.3, -8.24, 19.94], [-4.5, -4.99, 22.54], [-6.3, -6.58, 22.84], [-4.5, -8.79, 24.91], [-6.3, -7.19, 25.2], [-4.28, -6.08, 27.89], [-6.22, -4.54, 28.06], [-4.34, -5.4, 31.67], [-5.66, -8.02, 31.46], [-8.11, -6.17, 6.66], [-2.7, -4.57, 6.97], [-8.1, -6.76, 9.0], [-9.9, -8.36, 9.3], [-8.1, -4.99, 12.02], [-2.7, -6.58, 12.32], [-8.1, -8.79, 14.39], [-9.91, -7.19, 14.68], [-8.1, -6.03, 17.28], [-2.7, -4.44, 17.58], [-8.1, -6.64, 19.65], [-9.91, -8.24, 19.94], [-8.1, -4.99, 22.54], [-2.7, -6.58, 22.84], [-8.1, -8.79, 24.91], [-9.91, -7.19, 25.2], [-8.14, -5.99, 28.0], [-2.68, -4.44, 28.14], [-8.35, -6.25, 30.65], [-3.42, -7.7, 30.21], [-2.65, -1.17, 44.54], [-3.55, -3.37, 44.54], [-1.22, -2.94, 43.54], [-5.88, -3.81, 43.54], [-6.25, -1.17, 43.56], [-4.05, -1.94, 42.57], [-1.25, -0.4, 42.56], [-5.78, -0.08, 41.31], [-6.73, -2.27, 41.31], [-2.03, -2.62, 41.27], [-5.08, -4.14, 41.27], [-1.25, -0.4, 39.96], [-4.05, -1.94, 39.96], [-6.25, -1.18, 39.11], [-5.88, -3.8, 38.98], [-1.22, -2.96, 38.98], [-3.55, -3.38, 38.0], [-2.65, -1.17, 38.01], [-0.32, -0.75, 37.02], [-4.98, -1.56, 37.07], [-7.16, -3.4, 36.93], [-4.95, -4.16, 36.05], [-2.15, -2.6, 36.07], [-6.69, -2.26, 34.82], [-5.83, -0.06, 34.7], [-1.08, -0.35, 34.65], [-4.23, -1.95, 34.79], [-2.14, -2.53, 33.64], [-4.93, -4.09, 33.54], [-7.17, -3.33, 32.71], [-5.04, -1.63, 32.51], [-7.48, -0.74, 32.24], [-4.45, -5.58, 44.54], [-5.35, -7.78, 44.54], [-3.02, -7.35, 43.54], [-7.68, -8.22, 43.54], [-8.05, -5.58, 43.56], [-5.85, -6.35, 42.57], [-3.05, -4.81, 42.56], [-7.58, -4.49, 41.31], [-8.53, -6.68, 41.31], [-3.83, -7.03, 41.27], [-6.88, -8.54, 41.27], [-3.05, -4.81, 39.96], [-5.85, -6.35, 39.96], [-8.06, -5.59, 39.11], [-7.68, -8.21, 38.98], [-3.03, -7.37, 38.98], [-5.35, -7.79, 38.0], [-4.45, -5.58, 38.01], [-2.12, -5.18, 37.05], [-6.77, -6.01, 37.01], [-8.94, -7.76, 36.86], [-6.74, -8.59, 36.01], [-3.97, -7.0, 36.01], [-8.48, -6.71, 34.6], [-7.62, -4.5, 34.79], [-2.9, -4.81, 34.76], [-6.0, -6.4, 34.65], [-3.89, -6.97, 33.4], [-6.85, -8.72, 33.46], [-8.98, -7.92, 32.41], [-6.66, -5.86, 32.27], [-2.11, -5.08, 32.45]], "relaxed_positions_A": [[-4.5, -1.76, 6.66], [-6.3, -0.16, 6.97], [-4.5, -2.35, 9.0], [-6.3, -3.95, 9.3], [-4.5, -0.58, 12.02], [-6.3, -2.17, 12.32], [-4.5, -4.38, 14.39], [-6.3, -2.78, 14.68], [-4.5, -1.63, 17.28], [-6.3, -0.03, 17.58], [-4.5, -2.24, 19.65], [-6.3, -3.83, 19.94], [-4.5, -0.58, 22.54], [-6.3, -2.17, 22.84], [-4.5, -4.38, 24.91], [-6.3, -2.78, 25.2], [-4.43, -1.48, 27.69], [-9.88, -8.8, 28.06], [-4.64, -2.31, 30.21], [-6.42, -3.88, 30.24], [-0.9, -1.76, 6.66], [-2.7, -0.16, 6.97], [-8.1, -2.35, 9.0], [-2.7, -3.95, 9.3], [-0.9, -0.58, 12.02], [-2.7, -2.17, 12.32], [-8.1, -4.38, 14.39], [-2.7, -2.78, 14.68], [-0.9, -1.63, 17.28], [-2.7, -0.03, 17.58], [-8.1, -2.24, 19.65], [-2.7, -3.83, 19.94], [-0.9, -0.58, 22.54], [-2.7, -2.17, 22.84], [-8.1, -4.38, 24.91], [-2.7, -2.78, 25.2], [-0.96, -1.44, 27.68], [-6.34, -8.81, 28.25], [-7.94, -2.02, 30.1], [-2.66, -2.93, 31.27], [-4.5, -6.17, 6.66], [-6.3, -4.57, 6.97], [-4.5, -6.76, 9.0], [-6.3, -8.36, 9.3], [-4.5, -4.99, 12.02], [-6.3, -6.58, 12.32], [-4.5, -8.79, 14.39], [-6.3, -7.19, 14.68], [-4.5, -6.03, 17.28], [-6.3, -4.44, 17.58], [-4.5, -6.64, 19.65], [-6.3, -8.24, 19.94], [-4.5, -4.99, 22.54], [-6.3, -6.58, 22.84], [-4.5, -8.79, 24.91], [-6.3, -7.19, 25.2], [-4.29, -6.13, 27.94], [-6.26, -4.57, 28.03], [-4.32, -5.38, 31.68], [-5.76, -7.98, 31.38], [-8.11, -6.17, 6.66], [-2.7, -4.57, 6.97], [-8.1, -6.76, 9.0], [-9.9, -8.36, 9.3], [-8.1, -4.99, 12.02], [-2.7, -6.58, 12.32], [-8.1, -8.79, 14.39], [-9.91, -7.19, 14.68], [-8.1, -6.03, 17.28], [-2.7, -4.44, 17.58], [-8.1, -6.64, 19.65], [-9.91, -8.24, 19.94], [-8.1, -4.99, 22.54], [-2.7, -6.58, 22.84], [-8.1, -8.79, 24.91], [-9.91, -7.19, 25.2], [-8.17, -6.05, 27.95], [-2.69, -4.49, 28.12], [-8.39, -6.26, 30.64], [-3.44, -7.71, 30.2], [-2.61, -1.13, 44.52], [-3.51, -3.34, 44.53], [-1.18, -2.91, 43.52], [-5.84, -3.77, 43.52], [-6.22, -1.13, 43.54], [-4.01, -1.9, 42.55], [-1.22, -0.36, 42.55], [-5.74, -0.04, 41.29], [-6.7, -2.23, 41.29], [-1.99, -2.58, 41.25], [-5.04, -4.1, 41.25], [-1.22, -0.37, 39.95], [-4.01, -1.9, 39.94], [-6.22, -1.14, 39.1], [-5.84, -3.76, 38.96], [-1.19, -2.92, 38.96], [-3.51, -3.34, 37.98], [-2.61, -1.13, 37.99], [-0.29, -0.69, 37.0], [-4.95, -1.53, 37.06], [-7.12, -3.36, 36.93], [-4.94, -4.12, 36.02], [-2.09, -2.56, 36.03], [-6.65, -2.22, 34.81], [-5.81, -0.02, 34.71], [-1.05, -0.36, 34.63], [-4.2, -1.89, 34.78], [-2.12, -2.52, 33.61], [-4.86, -4.03, 33.51], [-7.11, -3.26, 32.69], [-4.92, -1.6, 32.47], [-7.45, -0.7, 32.23], [-4.41, -5.54, 44.52], [-5.32, -7.75, 44.53], [-2.99, -7.32, 43.52], [-7.64, -8.18, 43.52], [-8.02, -5.54, 43.54], [-5.81, -6.31, 42.55], [-3.02, -4.77, 42.55], [-7.54, -4.45, 41.29], [-8.5, -6.64, 41.29], [-3.79, -6.99, 41.25], [-6.84, -8.51, 41.25], [-3.02, -4.77, 39.95], [-5.81, -6.31, 39.94], [-8.02, -5.55, 39.1], [-7.64, -8.17, 38.96], [-2.99, -7.33, 38.96], [-5.31, -7.75, 37.98], [-4.41, -5.54, 37.99], [-2.09, -5.13, 37.04], [-6.73, -5.98, 36.98], [-8.91, -7.72, 36.85], [-6.71, -8.53, 35.99], [-3.93, -6.96, 35.96], [-8.45, -6.67, 34.59], [-7.59, -4.46, 34.76], [-2.86, -4.78, 34.77], [-5.98, -6.34, 34.62], [-3.89, -6.98, 33.37], [-6.79, -8.68, 33.46], [-8.95, -7.9, 32.4], [-6.61, -5.78, 32.21], [-2.12, -5.09, 32.45]], "largest_force_eV_per_A": 0.077}, "notes_on_the_results": {"warnings": ["The joined cell has rearranged, moving an atom of S in GeS by 2.0 Å, and another search could end elsewhere.", "The crystals have begun to react or mix, and the values include that. These atoms have lost at least half of their shortest bonds to their own crystal, and are bonded to the other: 1 Ge of GeS (from S to V)."]}, "run_times": ["structure search with the learned potential PET-MAD and D3 (144 atoms): 360 s on 16 vCPUs (AMD EPYC).", "r²SCAN+rVV10 potentials and edges of a bulk crystal in our DFT code (8 atoms): 6 s on 16 vCPUs (Intel Xeon).", "HSE06 band edges of a bulk crystal in our DFT code (8 atoms): 6 s on 16 vCPUs (AMD EPYC).", "r²SCAN+rVV10 relaxation of a slab in our DFT code, 5 runs (64 to 144 atoms): 82 to 612 s each on 16 vCPUs (Intel Xeon).", "r²SCAN+rVV10 single point of a slab in our DFT code, 2 runs (144 atoms): 199 to 205 s each on 60 vCPUs (AMD EPYC).", "r²SCAN+rVV10 single point of a slab in our DFT code, 3 runs (64 to 80 atoms): 76 to 211 s each on 16 vCPUs (Intel Xeon)."]}